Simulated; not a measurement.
{"series": "The slip by 1/6[1 1 -2] on (1 1 1), in the glide set in zinc-blende ZnTe, by biaxial strain", "what_changes": "the biaxial strain", "about": "These values are gathered from the members' own records, and the series may have further members that aren't given here. A pair of members is compared in the methods that have both. The methods disagree on it if two put it in opposite orders, each by more than any stated margin, and it's otherwise too close to tell if one is within that margin. Signs are counted likewise. A percentage is null where the mean size is within the margin. Agreement between methods doesn't show that they're right.", "quantities": [{"quantity": "the highest energy on the straight path, in mJ/m²", "methods_and_checks": [{"for": ["−2% of biaxial strain", "+2% of biaxial strain"], "about": "r²SCAN relaxed a member in our DFT code, with plane waves and PAW, and any other functional is a single point on that structure, scaled to its own volume but for HSE06 and TASK. The strain lies in the fault's plane, and the crystal is free along the normal. The energy of slip hasn't been checked against measurements. The effect of strain or of carriers hasn't been checked against measurements."}, {"for": ["none"], "about": "r²SCAN relaxed a member in our DFT code, with plane waves and PAW, and any other functional is a single point on that structure, scaled to its own volume but for HSE06 and TASK. The energy of slip hasn't been checked against measurements."}], "members": [{"member": "−2% of biaxial strain", "r2SCAN": 674.0, "HSE06": 667.0, "PBEsol": 715.0, "LDA": 776.0}, {"member": "none", "r2SCAN": 616.0, "HSE06": 612.0, "PBEsol": 661.0, "LDA": 720.0}, {"member": "+2% of biaxial strain", "r2SCAN": 554.0, "HSE06": 552.0, "PBEsol": 602.0, "LDA": 659.0, "r2SCAN in VASP": 557.0}], "agreement": {"margin": 5.0, "all methods": {"on_each_member's_sign": {"agree": 3, "disagree": 0}, "on_each_pair's_order": {"agree": 3, "disagree": 0}}, "HSE06 against r2SCAN": {"on_each_member's_sign": {"agree": 3, "disagree": 0}, "on_each_pair's_order": {"agree": 3, "disagree": 0}, "mean_difference": -4.33, "mean_absolute_difference_as_percent_of_the_mean_size": 0.7, "mean_absolute_difference_in_changes_between_members_as_percent_of_their_mean_size": 4.2}, "PBEsol against r2SCAN": {"on_each_member's_sign": {"agree": 3, "disagree": 0}, "on_each_pair's_order": {"agree": 3, "disagree": 0}, "mean_difference": 44.7, "mean_absolute_difference_as_percent_of_the_mean_size": 7.3, "mean_absolute_difference_in_changes_between_members_as_percent_of_their_mean_size": 5.8}, "LDA against r2SCAN": {"on_each_member's_sign": {"agree": 3, "disagree": 0}, "on_each_pair's_order": {"agree": 3, "disagree": 0}, "mean_difference": 104.0, "mean_absolute_difference_as_percent_of_the_mean_size": 16.9, "mean_absolute_difference_in_changes_between_members_as_percent_of_their_mean_size": 2.5}}}]}